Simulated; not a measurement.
{"formula": "V6Ge2P", "space_group": "P-62m", "property": "magnetic ground state among collinear orders", "method": {"name": "r²SCAN", "program": "dft", "known_error": "On metals of V to Ni other than oxides and halides in our tests, it told rightly whether a magnet has a net moment or is an antiferromagnet in 82 of 96, made strong magnets' net moments 14% too large on average, and gave moments to 13 of 22 that have no magnetic order. Its competing phases and elements may have used any of our builds. Put on one zero, their energies agreed within 0.13 meV per atom in nine of ten, but about one magnetic run in fifty ended in another state."}, "notes": ["The moments are spins alone, and a site's is that within a sphere whose radius is about 0.4 of its atom's shortest bond.", "A label such as V1 counts that element's sites, in the structure's order.", "Moments that are too large can reverse the polarisation's sign, as they do in iron.", "In our tests r²SCAN made most magnetic metals' net moments too large, a few by over half. A weak moment can be several times too large, and even a large one may not be real."], "caution": "Some of these results are doubtful; see the notes after them.", "structure": {"cell": {"a": 6.698, "c": 3.166}, "sites": [["V", "3f", 0.2545, 0, 0], ["V", "3g", 0.6201, 0, 0.5], ["Ge", "2c", "1/3", "2/3", 0], ["P", "1b", 0, 0, 0.5]], "relaxed_in": "r²SCAN", "starting_structure": "a guess, made by putting other elements into another crystal's structure, and relaxing or resizing it with learned potentials"}, "values": {"magnetic_order": "ferrimagnetic", "kind_of_order_is_decided_in_this_method": true, "net_moment_μB_per_formula_unit": 1.33, "magnetisation_T": 0.13, "site_moments_μB": {"V1": 1.15, "V2": -0.94, "Ge": 0.05}, "spin_polarisation_at_fermi_level_percent": -14, "list_of_orders": [{"order": "the ground state's order (spins opposed in all of the V1–V2 pairs at 2.75 Å, all at 2.92 Å and none of the V1–V1 pairs at 3.17 Å)", "energy_meV_per_magnetic_atom": 0}, {"order": "spins opposed in all of the V1–V2 pairs at 2.75 Å, 1/3 at 2.92 Å and none of the V1–V1 pairs at 3.17 Å", "energy_meV_per_magnetic_atom": 13.0}, {"order": "spins opposed in all of the V1–V1 pairs at 3.17 Å (0.4 μB on only half of the V)", "energy_meV_per_magnetic_atom": 28}]}, "ground_state": {"method": "r²SCAN", "program": "dft", "energy_above_hull_meV_per_atom": 18}, "notes_on_the_results": {"notes": ["By their coarse meshes of k-points, the list's energies can be several meV off.", "The polarisation is averaged over about 0.1 eV, and is negative since it favours the minority spin.", "Spins are opposed in all of the V1–V2 pairs at 2.75 Å and in all at 2.92 Å.", "This is the lowest state found from 16 collinear starts. The list's distances and energies, per V, are from rougher runs with fewer k-points, on the structure relaxed from parallel spins. Some spins of a parallel start turned over by themselves, so there is no relaxed parallel state to compare with. The list leaves out the state without moments, which lies at +31."]}}